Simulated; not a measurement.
{"subject": "Segregation of Mg to the Σ27 (115)[1-10] symmetric tilt boundary of Cu (fcc)", "series": ["Guests at the Σ27 (115)[1-10] symmetric tilt boundary of Cu (fcc), in which the guest changes", "Mg at the grain boundaries of Cu (fcc), in which the boundary changes", "Mg at the Σ27 (115)[1-10] symmetric tilt boundary of fcc metals, in which the host changes"], "method": "Plane-wave PAW r²SCAN, at a cutoff of 450 eV, with no spin–orbit coupling, zero-point energy or entropy. The periodic cell has 216 sites and one guest for every 1.00 nm² of the boundary, 7.6 Å from its images. Its size is fixed, and its second boundary, whose atoms are held, is 12.5 Å away. The learned potential PET-MAD proposed forms at the boundary from 25 starts. r²SCAN relaxed 7 of those forms, mostly the likeliest to be lowest. The perfect crystal, in a cell of 108 sites, was searched likewise. The starts had the guest both on sites and in holes, and an atom that it replaces goes to the perfect crystal. A guest beside a vacancy wasn't tried, and a large one may lie lower there. Relaxations ran to 0.015 eV/Å, looser than the program's default, on 3 k-points with a Gaussian smearing of 0.25 eV. Each energy is a single point on 24 k-points, at a smearing of 0.15 eV, with a search for lower electronic states, extrapolated to no smearing. In those the program solves a few k-points and interpolates to the rest, which isn't its default, and the search's trials take a coarser mesh. The other cells' meshes are about as dense. The other methods are such single points on r²SCAN's lowest structures, scaled to their own volume of Cu: PBEsol (360 eV, lengths × 0.9964) and RPBE (360 eV, lengths × 1.0269). Neighbours are an element's atoms up to 1.25 times as far as its nearest. A segregation energy is a form's energy less that of the guest's lowest form in the perfect crystal, so a negative one means that the boundary binds it. Whether the guest would dissolve or precipitate isn't tested.", "known_errors": "In our tests on 14 cases in metals, twice the area moved the lowest segregation energy by 0.04 eV on average (6% of the mean size, and at most 0.20 eV), and the change in the work of separation by 0.05 eV on average (5% of the mean size, and at most 0.39 eV). Harder searches on other potentials found a form over 0.05 eV lower, in the bulk or at the boundary, in none of 40 random cases, and on the faces in 1 of 40.", "lab_check": "This sort missed its lab check, of segregation energies in metals. Differences between guests' enthalpies in one metal were off by 0.43 eV, or 139% of their measured size. The median of three of our higher-energy boundaries stood for a polycrystal. Ours is the lowest site's energy at 0 K, while a measurement is made hot, and averages over many sites.", "clean_boundary": {"method": "r²SCAN", "crystal": "fcc", "sigma": 27, "disorientation_deg": 31.59, "energy_J_m2": 0.767, "excess_volume_A": 0.1, "work_of_separation_J_m2": 3.08, "roomiest_hole_radius_A": 1.9, "roomiest_hole_radius_in_the_bulk_A": 1.79, "repeat_in_coincidence_cells": 2, "found_by": "A search of 4,129 trials on interatomic potentials, ranked by the learned PET-MAD, varied the grains' slide, the boundary's number of atoms and its repeat, at the crystal's composition. r²SCAN relaxed the lowest candidates, and this is the lowest of those that ended soundly, or the simplest that ties with it. Another form lies within 3% of its energy."}, "in_the_perfect_crystal": [{"form": "in place of Cu", "r²SCAN": {"site_without_the_guest": {"neighbours": "12 Cu at a mean 2.53 Å", "Voronoi_volume_A3": 11.4}, "guest_to_neighbours_A": {"Cu": [2.58, 2.58, 2.58, 2.58, 2.58, 2.58, 2.58, 2.58, 2.58, 2.58, 2.58, 2.58]}, "guest_Voronoi_volume_A3": 12.2, "largest_move_of_the_host_A": 0.05, "guest_Bader_charge_e": 1.59}}], "at_the_boundary": [{"form": "in place of Cu, 3.0 Å from the plane (the roomiest site)", "such_places_per_nm2": 6.02, "r²SCAN": {"site_without_the_guest": {"neighbours": "13 Cu at a mean 2.64 Å", "Voronoi_volume_A3": 12.6}, "guest_to_neighbours_A": {"Cu": [2.58, 2.58, 2.68, 2.68, 2.68, 2.72, 2.72, 2.73, 2.73, 2.74, 2.74, 2.75, 2.82]}, "guest_Voronoi_volume_A3": 13.6, "largest_move_of_the_host_A": 0.14, "guest_Bader_charge_e": 1.59, "segregation_energy_eV": -0.51}}, {"form": "in place of Cu, 1.0 Å from the plane", "such_places_per_nm2": 6.02, "r²SCAN": {"site_without_the_guest": {"neighbours": "12 Cu at a mean 2.57 Å", "Voronoi_volume_A3": 12.0}, "guest_to_neighbours_A": {"Cu": [2.57, 2.57, 2.57, 2.61, 2.61, 2.63, 2.63, 2.69, 2.7, 2.7, 2.8, 2.8, 3.15]}, "guest_Voronoi_volume_A3": 13.2, "largest_move_of_the_host_A": 0.22, "guest_Bader_charge_e": 1.59, "segregation_energy_eV": -0.27}}, {"form": "in place of Cu, 2.0 Å from the plane", "such_places_per_nm2": 6.02, "r²SCAN": {"site_without_the_guest": {"neighbours": "12 Cu at a mean 2.56 Å", "Voronoi_volume_A3": 11.7}, "guest_to_neighbours_A": {"Cu": [2.52, 2.52, 2.55, 2.56, 2.56, 2.6, 2.6, 2.66, 2.66, 2.69, 2.69, 2.87]}, "guest_Voronoi_volume_A3": 12.7, "largest_move_of_the_host_A": 0.11, "guest_Bader_charge_e": 1.58, "segregation_energy_eV": -0.13}}, {"form": "in place of Cu, 2.6 Å from the plane", "such_places_per_nm2": 6.02, "r²SCAN": {"site_without_the_guest": {"neighbours": "12 Cu at a mean 2.54 Å", "Voronoi_volume_A3": 11.5}, "guest_to_neighbours_A": {"Cu": [2.56, 2.56, 2.56, 2.56, 2.57, 2.58, 2.59, 2.63, 2.63, 2.63, 2.63, 2.67]}, "guest_Voronoi_volume_A3": 12.4, "largest_move_of_the_host_A": 0.1, "guest_Bader_charge_e": 1.58, "segregation_energy_eV": -0.04}}, {"form": "in place of Cu, 0.3 Å from the plane", "such_places_per_nm2": 6.02, "r²SCAN": {"site_without_the_guest": {"neighbours": "12 Cu at a mean 2.55 Å", "Voronoi_volume_A3": 11.5}, "guest_to_neighbours_A": {"Cu": [2.52, 2.52, 2.56, 2.56, 2.58, 2.58, 2.61, 2.61, 2.61, 2.62, 2.7, 2.88, 3.08]}, "guest_Voronoi_volume_A3": 12.5, "largest_move_of_the_host_A": 0.16, "guest_Bader_charge_e": 1.58, "segregation_energy_eV": -0.03}}, {"form": "in place of Cu, 1.4 Å from the plane", "such_places_per_nm2": 6.02, "r²SCAN": {"site_without_the_guest": {"neighbours": "11 Cu at a mean 2.49 Å", "Voronoi_volume_A3": 11.5}, "guest_off_that_site_A": 0.38, "guest_to_neighbours_A": {"Cu": [2.58, 2.58, 2.6, 2.6, 2.6, 2.6, 2.61, 2.62, 2.65, 2.7, 2.7]}, "guest_Voronoi_volume_A3": 13.5, "largest_move_of_the_host_A": 0.57, "guest_Bader_charge_e": 1.58, "segregation_energy_eV": -0.02}}, {"form": "in place of Cu, 2.3 Å from the plane (the tightest site)", "such_places_per_nm2": 6.02, "r²SCAN": {"site_without_the_guest": {"neighbours": "12 Cu at a mean 2.50 Å", "Voronoi_volume_A3": 11.0}, "guest_to_neighbours_A": {"Cu": [2.49, 2.49, 2.53, 2.53, 2.55, 2.56, 2.56, 2.56, 2.57, 2.57, 2.58, 2.64]}, "guest_Voronoi_volume_A3": 11.7, "largest_move_of_the_host_A": 0.13, "guest_Bader_charge_e": 1.58, "segregation_energy_eV": 0.24}}], "lowest_form": {"segregation_energy_eV": {"r²SCAN": -0.51, "PBEsol": -0.52, "RPBE": -0.43}, "agreement": "The methods agree on the sign. In r²SCAN, PBEsol and RPBE the boundary binds the guest. They span 0.09 eV, or 17% of the largest."}, "cohesion": {"method": "The cell is parted at the weakest cut that was found for the clean boundary (others may be as weak) by 13 Å of vacuum, with a dipole correction, and relaxed. The change in the work of separation is the guest's energy on the faces less that in its lowest form at the boundary (Rice and Wang's measure), so a positive one strengthens it and a negative one embrittles it. This is ideal brittle parting, with no plasticity, and it matters only as far as the guest gathers there. r²SCAN relaxed 6 of the potential's forms on the faces.", "lab_check": "This sort passed its lab check, of the sign of a guest's effect on cohesion in metals. Most of those measurements are loose, and the size of the change is unchecked.", "with_the_guest_in_its_lowest_form_on_or_just_under_either_face": {"form": "in place of Cu, 0.6 Å beneath the outermost plane of a face, though open to the vacuum", "r²SCAN": {"site_without_the_guest": {"neighbours": "8 Cu at a mean 2.54 Å"}, "guest_off_that_site_A": 0.42, "guest_to_neighbours_A": {"Cu": [2.62, 2.62, 2.7, 2.7, 2.76, 2.76, 2.78, 2.79]}, "largest_move_of_the_host_A": 0.08, "guest_Bader_charge_e": 1.48, "change_in_work_function_eV": -0.14, "segregation_energy_eV": -0.83}, "change_in_work_of_separation_eV_per_guest": {"r²SCAN": -0.32, "PBEsol": -0.36, "RPBE": -0.1}, "at_this_coverage": {"r²SCAN": {"J_m2": -0.05, "percent_of_the_clean_work": -1.7}}, "agreement": "The methods agree on the sign. In r²SCAN, PBEsol and RPBE it lowers the work of separation of the boundary. They span 0.26 eV, or 72% of the largest."}, "with_the_guest_left_where_that_cut_finds_it": "That cut misses the guest, which stays 3.0 Å under a face."}, "structure": {"about": "The lowest form at the boundary, relaxed in r²SCAN, in Å, from the guest outwards. The boundary is normal to z.", "cell": [[7.585, 0.0, 0.0], [0.0, 13.138, 0.0], [0.0, 0.0, 24.966]], "atoms": "Mg 0.00 0.00 0.00; Cu -2.58 -0.01 -0.02; Cu 2.58 -0.01 -0.02; Cu 1.27 -2.12 1.01; Cu 0.00 2.66 0.31; Cu -1.28 -2.12 1.01; Cu 1.28 1.29 2.03; Cu -1.28 1.29 2.02; Cu -1.27 -0.66 -2.32; Cu 1.28 -0.66 -2.32; Cu -1.28 1.74 -1.69; Cu 1.28 1.74 -1.69; Cu 0.00 -2.48 -1.20; Cu 0.00 -0.82 2.70; Cu 2.51 2.59 0.30; Cu -2.52 2.59 0.30; Cu 2.52 -2.44 -1.17; Cu -2.52 -2.44 -1.17; Cu 2.51 -0.80 2.67; Cu -2.53 -0.80 2.67; Cu 0.01 1.02 -3.72; Cu 3.79 -2.07 0.99; Cu 3.79 1.24 1.96; Cu -3.79 -0.65 -2.29; Cu -3.79 1.70 -1.66; Cu 1.26 -4.31 -0.11; Cu -1.27 -4.31 -0.11; Cu 1.26 4.16 -1.31; Cu -1.27 4.16 -1.31; Cu 1.25 3.79 2.24; Cu -0.01 -4.09 2.05; Cu -1.28 3.78 2.24; Cu 1.26 0.53 4.38; Cu -1.27 0.53 4.37; Cu 0.01 -1.40 -4.38; Cu -2.53 1.02 -3.73; Cu 2.54 1.02 -3.73; Cu -1.27 -3.15 -3.28; Cu 1.27 -3.15 -3.28; Cu -0.01 2.63 3.95; Cu 0.00 3.41 -3.31; Cu 1.25 -2.80 3.66; Cu -1.28 -2.80 3.66; Cu -0.01 5.11 0.64; Cu 2.52 -4.09 2.05; Cu -2.55 -4.09 2.05; Cu -2.53 -1.40 -4.39; Cu 2.54 -1.40 -4.39; Cu 2.52 2.64 3.95; Cu -2.53 3.42 -3.31; Cu -2.54 2.64 3.95; Cu 2.53 3.42 -3.31; Cu -0.01 -4.93 -2.21; Cu -0.02 -1.43 5.23; Cu 2.52 5.09 0.64; Cu 3.78 -4.29 -0.11; Cu -2.54 5.09 0.64; Cu 3.79 4.14 -1.30; Cu 3.78 3.75 2.22; Cu 3.78 0.53 4.35; Cu -1.25 0.25 -5.72; Cu 1.28 0.25 -5.72; Cu -3.79 -3.14 -3.26; Cu 3.78 -2.78 3.65; Cu 2.52 -4.92 -2.20; Cu -2.54 -4.92 -2.20; Cu 2.51 -1.43 5.23; Cu -2.54 -1.43 5.23; Cu -1.25 2.66 -5.31; Cu 1.27 2.66 -5.31; Cu 1.26 -6.14 1.57; Cu -1.28 -6.14 1.57; Cu 0.00 5.80 -2.87; Cu -0.01 5.70 3.26; Cu 0.01 -3.87 -5.36; Cu 1.25 2.33 6.07; Cu -1.28 2.33 6.07; Cu 1.25 6.56 -0.87; Cu -1.28 6.56 -0.87; Cu 1.26 -5.38 3.99; Cu -1.27 -5.38 3.99; Cu 0.00 -3.93 5.58; Cu -3.78 0.25 -5.73; Cu -1.25 -2.04 -6.45; Cu 1.28 -2.04 -6.45; Cu 1.25 0.02 6.78; Cu -1.28 0.02 6.78; Cu 2.53 5.80 -2.87; Cu 1.26 4.61 5.05; Cu -2.53 5.80 -2.87; Cu -1.27 4.61 5.05; Cu 2.53 5.69 3.26; Cu -2.54 5.69 3.26; Cu -3.78 2.67 -5.31; Cu -2.52 -3.87 -5.35; Cu 2.54 -3.87 -5.35; Cu -1.26 5.11 -4.94; Cu 1.27 5.11 -4.94; Cu 1.26 -5.67 -4.29; Cu -1.27 -5.67 -4.29; Cu 2.53 -3.92 5.58; Cu -2.53 -3.92 5.58; Cu 3.78 -6.14 1.56; Cu 0.02 1.72 -7.25; Cu 3.78 2.33 6.07; Cu 3.78 6.56 -0.87; Cu 1.26 -2.38 7.18; Cu -1.27 -2.38 7.18; Cu 3.79 -5.38 3.99; Cu 3.78 0.03 6.77; Cu -3.78 -2.04 -6.46; Cu 3.79 4.61 5.06; Cu -2.51 1.72 -7.25; Cu 2.54 1.72 -7.25; Cu -3.79 5.11 -4.94; Cu 3.79 -5.67 -4.29; Cu 0.01 4.22 -6.90; Cu -1.25 -0.22 -8.14; Cu 1.28 -0.22 -8.14; Cu 0.00 4.15 7.17; Cu -0.01 1.65 8.14; Cu 3.79 -2.38 7.18; Cu -2.52 4.22 -6.90; Cu 2.54 4.22 -6.90; Cu 2.53 4.15 7.17; Cu -2.53 4.15 7.17; Cu 2.52 1.65 8.14; Cu -2.54 1.65 8.14; Cu -1.25 -4.30 -7.50; Cu 1.28 -4.30 -7.50; Cu -0.01 -0.76 8.77; Cu 0.00 -6.50 5.99; Cu 0.01 -2.30 -8.58; Cu -3.78 -0.22 -8.14; Cu -1.26 -4.81 7.56; Cu 1.27 -4.81 7.56; Cu 0.01 -6.33 -6.53; Cu 2.52 -0.76 8.77; Cu -2.54 -0.76 8.77; Cu 2.53 -6.50 5.99; Cu -2.53 -6.50 5.99; Cu -2.52 -2.30 -8.58; Cu 2.54 -2.30 -8.58; Cu -1.25 3.07 -8.82; Cu 1.28 3.07 -8.82; Cu -3.78 -4.30 -7.50; Cu -2.52 -6.33 -6.53; Cu 2.53 -6.33 -6.53; Cu 0.00 -3.14 9.19; Cu -3.79 -4.81 7.56; Cu 0.01 1.12 -9.82; Cu -1.26 3.42 9.22; Cu 1.26 3.42 9.22; Cu -2.53 -3.14 9.19; Cu 2.53 -3.14 9.19; Cu -3.78 3.07 -8.82; Cu -2.52 1.12 -9.82; Cu 2.54 1.12 -9.82; Cu -1.26 5.97 8.20; Cu 1.27 5.97 8.20; Cu -1.25 5.63 -8.53; Cu 1.28 5.63 -8.53; Cu 1.26 0.90 10.21; Cu -1.27 0.90 10.21; Cu -3.79 3.42 9.22; Cu -1.25 -0.94 -10.54; Cu 1.28 -0.94 -10.54; Cu 0.01 -5.45 -9.25; Cu -3.79 5.97 8.20; Cu -3.78 5.63 -8.53; Cu -1.25 -3.50 -10.25; Cu 1.28 -3.50 -10.25; Cu 3.79 0.90 10.21; Cu -1.26 -1.46 10.84; Cu 1.27 -1.46 10.84; Cu -2.52 -5.45 -9.25; Cu 2.54 -5.45 -9.25; Cu 0.01 -5.52 9.62; Cu -3.78 -0.94 -10.54; Cu 0.01 4.27 -10.49; Cu -2.52 -5.52 9.62; Cu 2.54 -5.52 9.62; Cu -3.78 -3.50 -10.25; Cu 0.01 5.20 10.27; Cu -3.79 -1.46 10.84; Cu 0.01 2.70 11.28; Cu -2.52 4.27 -10.49; Cu 2.54 4.27 -10.49; Cu -2.52 5.20 10.27; Cu 2.54 5.20 10.27; Cu -1.25 2.28 -11.56; Cu 1.27 2.28 -11.56; Cu -2.52 2.70 11.28; Cu 2.53 2.70 11.28; Cu -1.25 -3.89 11.20; Cu 1.27 -3.89 11.20; Cu -3.78 2.28 -11.56; Cu 0.01 -2.35 -12.17; Cu 0.00 0.24 12.44; Cu -3.78 -3.89 11.20; Cu -2.52 -2.35 -12.17; Cu 2.54 -2.35 -12.17; Cu -2.52 0.24 12.44; Cu 2.53 0.24 12.44; Cu -1.25 6.35 -10.93; Cu 1.28 6.35 -10.93; Cu 0.02 -4.85 -11.82; Cu -2.51 -4.85 -11.82; Cu 2.55 -4.85 -11.82; Cu -3.78 6.35 -10.93; Cu -1.25 4.54 12.34; Cu 1.28 4.54 12.34; Cu -1.25 -6.30 11.61; Cu 1.28 -6.30 11.61; Cu -3.78 4.54 12.34; Cu -3.77 -6.30 11.61"}, "run_times": ["relaxations with the learned potential PET-MAD, which propose the guest's sites, 3 runs (108 to 216 atoms): 161 to 612 s each on 16 vCPUs (AMD EPYC, Intel Xeon).", "r²SCAN relaxation, 4 runs (108 to 109 atoms): 95 to 590 s each on 8 vCPUs (AMD EPYC).", "r²SCAN single point, with a search for lower electronic states, in the DFT code (108 atoms): 354 s on 16 vCPUs (AMD EPYC).", "r²SCAN single point, with a search for lower electronic states, in the DFT code (108 atoms): 30 s on one H200.", "PBEsol stresses of the perfect crystal, for its lattice, in the DFT code (1 atoms): 4 s on 16 vCPUs (AMD EPYC).", "PBEsol single point, with a search for lower electronic states, in the DFT code, 2 runs (108 atoms): 319 to 541 s each on 8 vCPUs (AMD EPYC).", "RPBE stresses of the perfect crystal, for its lattice, in the DFT code (1 atoms): 5 s on 16 vCPUs (AMD EPYC).", "RPBE single point, with a search for lower electronic states, in the DFT code, 2 runs (108 atoms): 466 to 658 s each on 8 vCPUs (AMD EPYC).", "r²SCAN relaxation, 18 runs (216 to 217 atoms): 131 to 1,214 s each on 16 vCPUs (AMD EPYC, AMD EPYC 9755, Intel Xeon, Intel Xeon 6975P-C).", "r²SCAN single point, with a search for lower electronic states, in the DFT code (216 atoms): 59 s on one H100.", "r²SCAN single point, with a search for lower electronic states, in the DFT code, 11 runs (216 atoms): 556 to 1,824 s each on 32 vCPUs (AMD EPYC, Intel Xeon).", "PBEsol single point, with a search for lower electronic states, in the DFT code, 2 runs (216 atoms): 695 to 1,243 s each on 16 vCPUs (AMD EPYC, AMD EPYC 9755).", "RPBE single point, with a search for lower electronic states, in the DFT code, 2 runs (216 atoms): 1,230 to 2,165 s each on 16 vCPUs (AMD EPYC 9755, Intel Xeon).", "PBEsol single point, with a search for lower electronic states, in the DFT code, 3 runs (216 atoms): 34 to 41 s each on one H100.", "RPBE single point, with a search for lower electronic states, in the DFT code, 3 runs (216 atoms): 38 to 46 s each on one H100."]}